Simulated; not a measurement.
{"material": "Pm-3m HoHg(110) on R-3m TlBiS₂(10-14)", "family": "metals on semiconductors and insulators", "design": {"substrate": "TlBiS2", "film": "HoHg", "fit": 1}, "method": "One abrupt interface between two stoichiometric slabs in vacuum, at 0 K, with the film strained to the substrate. Indices are on the axes of each space group's standard setting. Each crystal was relaxed beforehand in r²SCAN+rVV10 in VASP. The learned potential PET-MAD ranked its faces and endings, and with D3 chose the arrangement, and but for magnetic metals and some other magnets set the film's thinning and inner displacements and each slab's far face, which DFT holds as they are. r²SCAN+rVV10 in our DFT code (PAW, 480 eV, dipole correction) relaxed up to 6 Å on each side of the interface, and the same atoms of each slab alone, for up to three pairs of endings. The values are those of the pair with the highest work of separation less the cost of its two cuts, which is the potential's less what the bare slabs gain in DFT. Band edges are those of the unstrained bulk crystals in HSE06, plus any spin–orbit shift, lined up by the atoms' potentials in each slab's middle, and followed to the interface along any field there. The spin–orbit shifts of TlBiS₂ are HSE06's own, on that build. They're how far the whole zone's edges move, against the mean potential, when the coupling is turned on.", "check_against_measurements": {"summary": "The barriers were compared with published measurements on 249 pairs, whatever face was measured and with a pair's two barriers related by its measured gap, and were 0.45 eV off for electrons and 0.53 for holes (root mean square), with the largest misses on wide gaps. Their differences between two substrates under one metal beat predicting none, though for electrons only narrowly without the gaps of over 5 eV, but those between two metals on one substrate didn't: they were 0.44 eV off against 0.38, though 70% of those measured at 0.2 eV or more had the right sign. The works were compared with those of 62 pairs, mostly from liquid drops on ceramics or glass and then raised by 28% (the median by which the solid metals' calculated surface energies exceed their liquids' measured surface tensions), and were 0.76 J/m² too high on average, most of all on nitrides, SiC and diamond, and their differences were worse than predicting none (1.04 against 0.54 J/m²). The dipole is unchecked. Where two metals' barriers were calculated to differ by 0.65 eV or more, the measured difference was typically a third of that, so a ranking of metals is the calculation's, and may not hold in real contacts. The 25 electron barriers that were calculated at 0.6 eV or less, with 1.5 eV or more for holes, were 0.5 eV too low on average. About a fifth of the library was added after this comparison: most of its magnets, ordered alloys and semimetals, every crystal of over 24 atoms, and those with Pr, Nd or a noble gas. Eleven electron barriers with those metals, seven of them Cr's, were then 0.77 eV off, or 0.43 without Cr on BN, which was 2.2 eV too low. Three more were stopped unfinished.", "properties": {"electron barrier": {"bar": "missed, with an error in a change of substrate of 0.63 eV, against a bar of 0.40 and 1.31 for predicting no change", "least_change_taken_as_resolved": "0.65 eV"}, "hole barrier": {"bar": "missed, with an error in a change of substrate of 0.80 eV, against a bar of 0.40 and 1.71 for predicting no change", "least_change_taken_as_resolved": "0.8 eV"}}, "failed": {"a barrier's change between two metals on one substrate": "an error of 0.44 eV, against a bar of 0.40 and 0.38 for predicting no change", "work of separation": "an error in a change of 1.04 J/m², against a bar of 0.45 and 0.54 for predicting no change"}}, "known_limit": "Against measurements of liquid metals on crystals with a gap, this method's works of separation did worse than predicting no change. They are those of ideal, clean faces, and can be many times the measured ones, above all on diamond, SiC and nitrides. Where our DFT code holds a lanthanide's 4f shell in the core, it uses pslibrary's PAW files with an added f projector. That projector was set by agreement with VASP, so a repeat in VASP isn't wholly independent. Our DFT code often warns that a k-mesh, which is shifted off Γ, lacks the crystal's symmetry. For 107 bulk crystals with that warning, the HSE06 gaps were within 0.1 eV of VASP's. Its effect on the slabs is untested.", "warnings": ["The 4f electrons of Ho are held in the core, as for a trivalent atom, by pslibrary's PAW files with an added f projector that was set by agreement with VASP.", "Nothing tests how far the two crystals would react in time, or whether this interface could be grown. Other faces, endings or oxygen contents can give very different values."], "caution": "Some of these results are doubtful; see the notes after them.", "substrate": {"formula": "TlBiS2", "space_group": "R-3m", "lattice_lengths_A": [4.101, 4.101, 22.053], "face": "(10-14)", "cells_in_the_ending": 1, "outer_planes_before_relaxing": "TlBiS₂, TlBiS₂ at 3.1 Å", "on_the_relaxed_bare_face": "each element's outermost atom lies at a depth of 0.0 Å for Tl, 0.1 Å for S and 0.2 Å for Bi", "hse06_gap_eV": 0.23, "r2scan_rvv10_gap_without_spin_orbit_coupling_eV": 0.58, "spin_orbit_coupling_included": true, "bare_ionisation_energy_eV": 4.53, "bare_electron_affinity_eV": 4.3}, "film": {"formula": "HoHg", "space_group": "Pm-3m", "lattice_lengths_A": [3.66, 3.66, 3.66], "face": "(110)", "cells_in_the_ending": 1, "outer_planes_before_relaxing": "HoHg, HoHg at 2.6 Å", "on_the_relaxed_bare_face": "each element's outermost atom lies at a depth of 0.0 Å for Ho and 0.1 Å for Hg", "note": "The lattice lengths are the unstrained crystal's, and the bare levels the strained film's.", "bare_work_function_eV": 3.78}, "fit": "6 cells of HoHg(110) on 3 of TlBiS₂(10-14), with [1-12] along [20-2-1], in 107.6 Å² and 156 atoms; the film is strained by −2.5% and −3.0% in the plane and +2.4% along its normal", "values": {"electron_barrier_eV": null, "hole_barrier_eV": null, "work_of_separation_J_per_m2": 2.1, "shortest_distance_across_A": 2.56, "interface_dipole_eV": null}, "standard_errors": {"electron_barrier_eV": null, "hole_barrier_eV": null, "interface_dipole_eV": null}, "definitions": {"electron_barrier_eV": "The substrate's conduction edge less the Fermi level.", "hole_barrier_eV": "The Fermi level less the substrate's valence edge.", "work_of_separation_J_per_m2": "The energy to part the interface into two relaxed slabs, with the film still strained.", "shortest_distance_across_A": "The shortest distance between an atom of the substrate and one of the film.", "interface_dipole_eV": "How far joining raises the film's levels against the substrate's, from where a common vacuum level puts them.", "standard_errors": "Rough allowances for tied endings, a field in a slab, charge in r²SCAN's bands or a semimetal's gap on the k-mesh. They aren't statistical, and leave out the method's own error."}, "search": ["the learned potential PET-MAD, with D3's dispersion, relaxed 32 placings, and has a work of separation of 2.08 J/m² for this one", "TlBiS₂ ends, before relaxing and in one cell of its face, in TlBiS₂, TlBiS₂ at 3.1 Å", "HoHg ends, before relaxing and in one cell of its face, in HoHg, HoHg at 2.6 Å", "the potential has no spin, and was given Y in place of Ho"], "other_endings": [], "bonding": "shortest distance across 2.56 Å (Ho–S, the film's atom first); contacts within 1.17 times their covalent radii and 0.7 Å of both atoms' shortest: Ho–S 11.2 per nm² at 2.56–2.75 Å, Hg–Bi 0.9 per nm² at 3.10 Å, Ho–Bi 2.8 per nm² at 3.15–3.27 Å", "structure": {"cell_A": [[0.0, 8.744, 0.0], [-12.302, 0.0, 0.0], [0.0, 0.0, 50.4]], "symbols": "S Tl Bi S S Tl Bi S S Tl Bi S S Tl Bi S S Tl Bi S S Tl Bi S S Tl Bi S S Tl Bi S S Tl Bi S S Tl Bi S S Tl Bi S S Tl Bi S S Tl Bi S S Tl Bi S S Tl Bi S S Tl Bi S S Tl Bi S S Tl Bi S S Tl Bi S S Tl Bi S S Tl Bi S S Tl Bi S S Tl Bi S S Tl Bi S Ho Hg Ho Hg Ho Hg Ho Hg Ho Hg Ho Hg Ho Hg Ho Hg Ho Hg Ho Hg Ho Hg Ho Hg Ho Hg Ho Hg Ho Hg Ho Hg Ho Hg Ho Hg Ho Hg Ho Hg Ho Hg Ho Hg Ho Hg Ho Hg Ho Hg Ho Hg Ho Hg Ho Hg Ho Hg Ho Hg", "substrate_atoms": 96, "positions_from_the_learned_potential_A": [[-8.2, 6.5, 7.74], [-6.15, 4.0, 7.53], [-6.15, 8.3, 7.85], [-4.1, 1.66, 7.91], [-6.15, 8.42, 10.44], [-4.09, 6.01, 10.71], [-4.1, 1.71, 10.58], [-6.14, 3.6, 10.76], [-8.2, 1.54, 13.55], [-6.15, 7.87, 13.7], [-6.15, 3.5, 13.7], [-4.1, 5.46, 13.84], [-6.15, 3.46, 16.54], [-4.1, 1.05, 16.68], [-4.1, 5.42, 16.68], [-6.15, 7.38, 16.83], [-8.2, 5.39, 19.52], [-6.15, 2.98, 19.67], [-6.15, 7.35, 19.67], [-4.1, 0.56, 19.81], [-6.15, 7.31, 22.51], [-4.1, 4.9, 22.66], [-4.1, 0.53, 22.66], [-6.15, 2.49, 22.8], [-8.24, 0.55, 25.46], [-6.14, 6.93, 25.87], [-6.14, 2.62, 25.5], [-4.09, 4.42, 25.64], [-5.75, 2.87, 28.92], [-10.03, 8.47, 28.43], [-7.03, 5.24, 29.28], [-7.41, 8.12, 29.87], [-4.1, 6.5, 7.74], [-2.05, 4.0, 7.53], [-2.05, 8.3, 7.85], [-0.0, 1.66, 7.91], [-2.05, 8.42, 10.44], [-12.29, 6.01, 10.71], [-12.3, 1.71, 10.58], [-2.04, 3.6, 10.76], [-4.1, 1.54, 13.55], [-2.05, 7.87, 13.7], [-2.05, 3.5, 13.7], [-0.0, 5.46, 13.84], [-2.05, 3.46, 16.54], [-0.0, 1.05, 16.68], [-0.0, 5.42, 16.68], [-2.05, 7.38, 16.83], [-4.1, 5.39, 19.52], [-2.05, 2.98, 19.67], [-2.05, 7.35, 19.67], [-0.0, 0.56, 19.81], [-2.05, 7.31, 22.51], [-0.0, 4.9, 22.66], [-0.0, 0.53, 22.66], [-2.05, 2.49, 22.8], [-4.15, 0.54, 25.38], [-2.01, 6.88, 25.91], [-2.06, 2.64, 25.43], [-0.05, 4.45, 25.61], [-2.06, 3.17, 29.85], [-3.48, 1.06, 28.22], [-4.34, 6.87, 29.24], [-0.75, 8.66, 29.84], [-0.0, 6.5, 7.74], [-10.25, 4.0, 7.53], [-10.26, 8.3, 7.85], [-8.2, 1.66, 7.91], [-10.25, 8.42, 10.44], [-8.19, 6.01, 10.71], [-8.2, 1.71, 10.58], [-10.24, 3.6, 10.76], [-12.3, 1.54, 13.55], [-10.25, 7.87, 13.7], [-10.25, 3.5, 13.7], [-8.2, 5.46, 13.84], [-10.25, 3.46, 16.54], [-8.2, 1.05, 16.68], [-8.2, 5.42, 16.68], [-10.25, 7.38, 16.83], [-12.3, 5.39, 19.52], [-10.25, 2.98, 19.67], [-10.25, 7.35, 19.67], [-8.2, 0.56, 19.81], [-10.25, 7.31, 22.51], [-8.2, 4.9, 22.66], [-8.2, 0.53, 22.66], [-10.25, 2.49, 22.8], [-12.28, 0.52, 25.43], [-10.29, 6.81, 25.53], [-10.14, 2.56, 25.42], [-8.21, 4.42, 25.65], [-9.71, 2.53, 29.9], [-12.1, 2.44, 28.17], [-1.44, 5.89, 29.43], [-10.47, 6.15, 30.07], [-10.03, 4.35, 42.87], [-9.01, 7.27, 42.69], [-7.97, 5.8, 40.01], [-11.05, 5.81, 40.23], [-10.02, 4.34, 37.38], [-9.0, 7.26, 37.38], [-8.04, 5.85, 34.76], [-11.09, 5.82, 34.74], [-9.99, 4.32, 31.8], [-8.98, 7.54, 32.27], [-3.88, 4.35, 42.87], [-2.86, 7.27, 42.69], [-1.82, 5.8, 40.01], [-4.9, 5.81, 40.23], [-3.87, 4.34, 37.38], [-2.85, 7.26, 37.38], [-1.88, 5.76, 34.76], [-4.95, 5.78, 34.59], [-4.27, 4.09, 30.9], [-2.95, 6.98, 32.21], [-12.08, 7.27, 42.87], [-11.06, 1.44, 42.69], [-10.02, 8.71, 40.01], [-0.8, 8.72, 40.23], [-12.07, 7.26, 37.38], [-11.05, 1.43, 37.38], [-9.97, 0.01, 34.76], [-0.75, 8.7, 34.75], [-12.05, 7.24, 31.88], [-10.77, 1.35, 32.26], [-5.93, 7.27, 42.87], [-4.91, 1.44, 42.69], [-3.87, 8.71, 40.01], [-6.95, 8.72, 40.23], [-5.92, 7.26, 37.38], [-4.9, 1.43, 37.38], [-3.77, 8.67, 34.73], [-6.86, 0.01, 34.69], [-5.96, 7.35, 31.97], [-4.76, 1.4, 32.32], [-1.83, 1.44, 42.87], [-0.81, 4.35, 42.69], [-12.07, 2.89, 40.01], [-2.85, 2.89, 40.23], [-1.82, 1.43, 37.38], [-0.8, 4.34, 37.38], [-12.07, 2.88, 34.64], [-2.89, 2.9, 34.41], [-1.73, 1.4, 31.81], [-0.88, 4.39, 32.29], [-7.98, 1.44, 42.87], [-6.96, 4.35, 42.69], [-5.92, 2.89, 40.01], [-9.0, 2.89, 40.23], [-7.97, 1.43, 37.38], [-6.95, 4.34, 37.38], [-5.93, 2.9, 34.66], [-8.98, 2.88, 34.5], [-7.35, 1.82, 30.73], [-6.97, 4.48, 32.33]], "relaxed_positions_A": [[-8.2, 6.5, 7.74], [-6.15, 4.0, 7.53], [-6.15, 8.3, 7.85], [-4.1, 1.66, 7.91], [-6.15, 8.42, 10.44], [-4.09, 6.01, 10.71], [-4.1, 1.71, 10.58], [-6.14, 3.6, 10.76], [-8.2, 1.54, 13.55], [-6.15, 7.87, 13.7], [-6.15, 3.5, 13.7], [-4.1, 5.46, 13.84], [-6.15, 3.46, 16.54], [-4.1, 1.05, 16.68], [-4.1, 5.42, 16.68], [-6.15, 7.38, 16.83], [-8.2, 5.39, 19.52], [-6.15, 2.98, 19.67], [-6.15, 7.35, 19.67], [-4.1, 0.56, 19.81], [-6.15, 7.31, 22.51], [-4.1, 4.9, 22.66], [-4.1, 0.53, 22.66], [-6.15, 2.49, 22.8], [-8.23, 0.54, 25.43], [-6.11, 6.92, 25.87], [-6.12, 2.61, 25.53], [-4.1, 4.43, 25.62], [-5.86, 2.86, 28.91], [-10.01, 8.52, 28.45], [-7.21, 5.15, 29.29], [-7.39, 8.11, 29.85], [-4.1, 6.5, 7.74], [-2.05, 4.0, 7.53], [-2.05, 8.3, 7.85], [-0.0, 1.66, 7.91], [-2.05, 8.42, 10.44], [-12.29, 6.01, 10.71], [-12.3, 1.71, 10.58], [-2.04, 3.6, 10.76], [-4.1, 1.54, 13.55], [-2.05, 7.87, 13.7], [-2.05, 3.5, 13.7], [0.0, 5.46, 13.84], [-2.05, 3.46, 16.54], [0.0, 1.05, 16.68], [0.0, 5.42, 16.68], [-2.05, 7.38, 16.83], [-4.1, 5.39, 19.52], [-2.05, 2.98, 19.67], [-2.05, 7.35, 19.67], [0.0, 0.56, 19.81], [-2.05, 7.31, 22.51], [0.0, 4.9, 22.66], [0.0, 0.53, 22.66], [-2.05, 2.49, 22.8], [-4.14, 0.51, 25.38], [-2.02, 6.9, 25.86], [-2.05, 2.63, 25.44], [-0.05, 4.45, 25.57], [-2.13, 3.18, 29.83], [-3.54, 0.95, 28.33], [-4.39, 6.73, 29.16], [-0.71, 8.7, 29.83], [-0.0, 6.5, 7.74], [-10.25, 4.0, 7.53], [-10.26, 8.3, 7.85], [-8.2, 1.66, 7.91], [-10.25, 8.42, 10.44], [-8.19, 6.01, 10.71], [-8.2, 1.71, 10.58], [-10.24, 3.6, 10.76], [-12.3, 1.54, 13.55], [-10.25, 7.87, 13.7], [-10.25, 3.5, 13.7], [-8.2, 5.46, 13.84], [-10.25, 3.46, 16.54], [-8.2, 1.05, 16.68], [-8.2, 5.42, 16.68], [-10.25, 7.38, 16.83], [-12.3, 5.39, 19.52], [-10.25, 2.98, 19.67], [-10.25, 7.35, 19.67], [-8.2, 0.56, 19.81], [-10.25, 7.31, 22.51], [-8.2, 4.9, 22.66], [-8.2, 0.53, 22.66], [-10.25, 2.49, 22.8], [-12.3, 0.52, 25.4], [-10.31, 6.83, 25.54], [-10.14, 2.54, 25.44], [-8.2, 4.42, 25.63], [-9.66, 2.58, 29.86], [-12.12, 2.49, 28.24], [-1.43, 5.88, 29.39], [-10.56, 6.1, 29.98], [-10.0, 4.36, 42.73], [-8.97, 7.27, 42.54], [-7.94, 5.8, 39.86], [-11.02, 5.81, 40.08], [-9.99, 4.35, 37.24], [-8.96, 7.26, 37.24], [-8.01, 5.89, 34.69], [-11.07, 5.84, 34.63], [-9.96, 4.36, 31.76], [-8.96, 7.61, 32.2], [-3.85, 4.36, 42.73], [-2.82, 7.27, 42.54], [-1.79, 5.8, 39.86], [-4.87, 5.81, 40.08], [-3.84, 4.35, 37.24], [-2.81, 7.26, 37.24], [-1.87, 5.76, 34.67], [-4.92, 5.77, 34.43], [-4.33, 4.07, 30.84], [-2.91, 6.99, 32.12], [-12.05, 7.27, 42.73], [-11.02, 1.44, 42.54], [-9.99, 8.72, 39.86], [-0.77, 8.73, 40.08], [-12.04, 7.26, 37.24], [-11.01, 1.43, 37.24], [-9.89, 0.05, 34.66], [-0.69, 8.68, 34.62], [-12.02, 7.26, 31.81], [-10.8, 1.4, 32.22], [-5.9, 7.27, 42.73], [-4.87, 1.44, 42.54], [-3.84, 8.72, 39.86], [-6.92, 8.73, 40.08], [-5.89, 7.26, 37.24], [-4.86, 1.43, 37.24], [-3.71, 8.67, 34.61], [-6.8, 0.02, 34.51], [-5.91, 7.34, 31.9], [-4.76, 1.41, 32.25], [-1.8, 1.44, 42.73], [-0.77, 4.36, 42.54], [-12.04, 2.89, 39.86], [-2.82, 2.9, 40.08], [-1.79, 1.43, 37.24], [-0.76, 4.35, 37.24], [-12.06, 2.88, 34.58], [-2.88, 2.91, 34.3], [-1.75, 1.41, 31.78], [-0.8, 4.36, 32.27], [-7.95, 1.44, 42.73], [-6.92, 4.36, 42.54], [-5.89, 2.89, 39.86], [-8.97, 2.9, 40.08], [-7.94, 1.43, 37.24], [-6.91, 4.35, 37.24], [-5.92, 2.9, 34.57], [-8.99, 2.94, 34.44], [-7.4, 1.77, 30.8], [-6.97, 4.47, 32.31]], "largest_force_eV_per_A": 0.053}, "notes_on_the_results": {"warnings": ["Spin–orbit coupling may close or invert TlBiS₂'s gap, so its edges may be out by a few tenths of an eV.", "The Fermi level has reached r²SCAN's own conduction band, whose carriers hold it back, so the barriers are less sure. The edges are read just behind the relaxed atoms.", "The joined cell has rearranged, moving an atom of S in TlBiS₂ by 2.9 Å and an atom of Ho in HoHg by 1.3 Å, and another search could end elsewhere.", "The crystals have begun to react or mix, and the values include that. These atoms have lost at least half of their shortest bonds to their own crystal, and are bonded to the other: 1 Bi of TlBiS₂ (from S to Ho).", "The comparison with measurements had no search of the whole zone, and took every spin–orbit shift from r²SCAN, so it doesn't test how the edges of TlBiS₂ are found here."], "why_null": "Values of electron_barrier_eV, hole_barrier_eV and interface_dipole_eV that aren't known to be sound are left out."}, "run_times": ["structure search with the learned potential PET-MAD and D3 (156 atoms): 249 s on 16 vCPUs (Intel Xeon).", "r²SCAN+rVV10 potentials and edges of a bulk crystal in our DFT code (4 atoms): 7 s on 16 vCPUs (Intel Xeon).", "HSE06 band edges of a bulk crystal in our DFT code (4 atoms): 9 s on 16 vCPUs (Intel Xeon).", "r²SCAN+rVV10 relaxation of a slab in our DFT code, 3 runs (60 to 156 atoms): 77 to 488 s each on 16 vCPUs (AMD EPYC, Intel Xeon).", "r²SCAN+rVV10 single point of a slab in our DFT code (156 atoms): 299 s on 60 vCPUs (AMD EPYC).", "r²SCAN+rVV10 single point of a slab in our DFT code, 2 runs (60 to 96 atoms): 173 to 310 s each on 16 vCPUs (Intel Xeon).", "HSE06 band edges of TlBiS₂, at listed points and over the zone, in our DFT code (4 atoms): 13 s on 16 vCPUs (AMD EPYC).", "HSE06 band edges of TlBiS₂ over the zone, without and with spin–orbit coupling, each started from r²SCAN, in our DFT code (4 atoms): 46 s on 16 vCPUs (Intel Xeon)."]}